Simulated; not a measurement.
{"property": "local vibrational modes of a defect", "host": "wurtzite GaN", "formula": "GaN", "defect": "In on a site of Ga paired with Li on a site of Ga", "symbol": "In_Ga–Li_Ga", "charge": "-2", "space_group_of_the_host": "P6_3mc", "series": ["Local modes of Li on a site of Ga paired with another defect, in wurtzite GaN", "Local modes of In_Ga–Li_Ga in wurtzite GaN, by charge", "Local modes of In_Ga–Li_Ga(-2) across hosts"], "method": "Every value is calculated by DFT, and not measured, in the plane-wave PAW program VASP 6.6.1, and is in the meta-GGA r²SCAN unless it's under another method's name. The cell has 72 sites, on the lattice of r²SCAN in our DFT code, with one mean-value k-point, a cutoff of 500 eV and the PAW files Ga_d_GW, In_d, Li_sv_GW and N_GW_new. Its charge has a uniform background, and its forces no correction for that. Each run began with a rough one in PBEsol, from neutral atoms, whose mismatch in charge can set off a BRMIX warning there. The form and spin that it starts from were the lowest at this charge in HSE06, in a search of many sites, shapes and spins in our DFT code, on an earlier build, in which this charge is stable for some Fermi levels. That leaves out states whose carrier spreads into the host's bands. Such a search misses a lower form in about 4% of cases. r²SCAN relaxed that start, and moved the light atom (Li#1) by ±0.02 Å along three axes. The other force constants began as the perfect supercell's in r²SCAN, with guessed springs for new bonds. Those that a local mode needs were then calculated, by further moves along it, until at least 95% of it lay along calculated moves. That analysis is by our own code. To compare methods, the screened hybrid HSE06 and the GGAs PBEsol and RPBE were each set to relax the defect in that cell, and to move it there along the highest of those modes, up to three (only the highest of a degenerate set), allowing for a small change in their shape. All keep that one lattice. Each method's own would change its values. There is no dispersion term, spin–orbit coupling, temperature or zero-point expansion of the lattice.", "lab_check": "For modes of heavier atoms, r²SCAN passed a check against 45 measured lines in semiconductors, with none in an oxide. It found no mode for one. Its harmonic values of the rest were 2.0% off on average and 9% at worst, and its changes between defects in one host were 8% off, with the right sign in 269 of the 270 that were over 3%. HSE06 was about 2% off, and PBEsol and RPBE 3 to 4% too low. Over both H and heavier atoms, 45 isotope shifts were 4.6% off. Most of the measured lines were read in abstracts, reviews and tables, and no mode in a gap of the host's bands was among them.", "known_error": "In 95 defects in oxides, nitrides and other crystals with wide gaps, a cell of about twice this size changed local modes by 0.5% on average and 2.6% at most, but for one that relaxed otherwise. A 2×2×2 k-mesh changed those of about 120 defects by 0.2% on average and 3% at most. Harder PAW files at 950 eV changed 115 defects' modes by 0.5% on average and 7% at most. Moving every atom changed three defects' by at most 0.2%. A mode near a band's edge can count as local in one cell and not in another, and one can be missed if it's weakly localised, above all in a gap, or if it lies mostly on a displaced neighbour. Under 1,000 cm⁻¹ HSE06's values, which come from its forces, are now and then rough. ", "definitions": "A local mode here lies outside the perfect crystal's phonon bands (over 1% above their top, or in a gap and 2.5% clear of them), and has at least 30% of its kinetic energy on the light atoms and their neighbours. The defect's other atoms may have modes of their own, which are given apart, and only where they were calculated and lie over 2% above the bands. The point group is that of the atoms within about 3 Å of the defect, to 0.05 Å. Modes that it makes degenerate are given as one, at their mean, since the cell's shape and its k-points can split them, and can lower the point group too. Wavenumbers are harmonic unless they're called anharmonic, and are for each element's commonest isotope. Whether a mode shows in infrared absorption or Raman scattering isn't calculated. A light atom's force constants and own wavenumbers are with every other atom held, along its three principal axes, and aren't lines of a spectrum. Its quartiles are those of the wavenumbers among which its kinetic energy along that axis is shared once all atoms move. Inside the host's bands these are rough, since they rest mostly on the perfect crystal's force constants, and are no sharp lines. A small v is a vacancy.", "structure_in_r²SCAN": {"shape": "One In lies on a 4-fold site of Ga, with 4 N at 2.06 to 2.13 Å. One Li lies on a 4-fold site of Ga, with 4 N at 1.99 to 2.03 Å. Those two atoms are 3.15 Å apart.", "point_group": "Cs", "atoms_Å": {"Li#1": "0.000 0.000 0.000", "N#2": "-1.667 0.956 -0.514", "N#3": "-0.009 0.001 2.016", "N#4": "1.641 0.955 -0.708", "N#5": "-0.022 -1.904 -0.709", "In#6": "-1.574 0.902 -2.573", "Ga#7": "-1.578 0.906 2.532", "N#8": "-1.618 0.926 4.536", "Ga#9": "1.555 0.907 2.531", "Ga#10": "1.538 -2.728 -0.051"}, "largest_force_left_eV/Å": 0.005}, "electrons_in_r²SCAN": {"net_spin_μB": 0, "least_gap_within_one_spin_at_the_k_point_eV": 3.29, "energies_of_other_net_spins_above_it_unrelaxed_eV": {"2 μB": 3.3}}, "top_of_the_host's_phonon_bands_in_r²SCAN": "742 cm⁻¹, from the force constants of a perfect cell of 156 sites. Those lack the long-range field of the longest longitudinal optical waves, which may lie higher, or in a gap. Without that field a gap among the optical bands can also close, and a mode in it then isn't listed.", "local_modes": [{"r²SCAN_wavenumber_cm⁻¹": 772, "degeneracy": 1, "lies": "4% above the host's phonon bands, but so near them that the longest longitudinal optical waves, which the cell lacks, may reach it", "motion": "It's mostly a motion of other atoms, with under a tenth of its kinetic energy on Li#1.", "shares_of_its_kinetic_energy": {"N#2": 0.54, "N#3": 0.11, "N#4": 0.05, "N#5": 0.04}, "moves_for_a_longest_of_1": {"Li#1": "-0.07 -0.13 0.00", "N#2": "0.50 0.86 0.00", "N#3": "0.20 0.41 0.00", "N#4": "-0.12 0.26 0.07", "N#5": "0.26 0.01 -0.07", "N#8": "0.04 0.07 0.00"}, "changes_of_bonds_with_those_moves": {"Li#1–N#4": 0.11, "Li#1–N#5": -0.11}, "isotopes_in_r²SCAN": [{"change": "¹⁵N in place of ¹⁴N at N#2", "wavenumber_cm⁻¹": 761, "shift_cm⁻¹": -10.6}], "by_method_cm⁻¹": {"r²SCAN": 772, "HSE06": 775, "PBEsol": 746, "RPBE": 749}, "methods'_range_as_%_of_their_mean": 3.9}, {"r²SCAN_wavenumber_cm⁻¹": 759, "degeneracy": 1, "lies": "2% above the host's phonon bands, but so near them that the longest longitudinal optical waves, which the cell lacks, may reach it", "motion": "It's mostly a motion of other atoms, with under a tenth of its kinetic energy on Li#1.", "shares_of_its_kinetic_energy": {"N#5": 0.3, "N#4": 0.27, "N#3": 0.1}, "moves_for_a_longest_of_1": {"Li#1": "0.18 -0.09 -0.03", "N#2": "-0.04 -0.02 0.10", "N#3": "-0.51 0.30 0.00", "N#4": "-0.42 0.85 0.13", "N#5": "-0.99 -0.06 0.11", "N#8": "0.11 -0.03 -0.06", "Ga#10": "0.07 -0.01 0.02"}, "changes_of_bonds_with_those_moves": {"Li#1–N#2": 0.19, "Li#1–N#4": -0.1}, "by_method_cm⁻¹": {"r²SCAN": 759, "HSE06": 763, "PBEsol": 734, "RPBE": 738}, "methods'_range_as_%_of_their_mean": 3.9}, {"r²SCAN_wavenumber_cm⁻¹": 750, "degeneracy": 1, "lies": "1% above the host's phonon bands, but so near them that the longest longitudinal optical waves, which the cell lacks, may reach it", "motion": "It's mostly a motion of other atoms, with under a tenth of its kinetic energy on Li#1.", "shares_of_its_kinetic_energy": {"N#3": 0.37, "N#4": 0.2, "N#5": 0.07, "N#2": 0.03}, "moves_for_a_longest_of_1": {"Li#1": "-0.08 0.00 -0.11", "N#2": "-0.13 -0.25 -0.09", "N#3": "1.00 0.09 0.01", "N#4": "0.12 0.27 0.68", "N#5": "-0.21 -0.13 0.36", "Ga#7": "-0.08 0.03 0.02", "N#8": "0.05 0.08 0.06", "Ga#9": "-0.07 -0.03 -0.01"}, "changes_of_bonds_with_those_moves": {"Li#1–N#3": 0.11}, "by_method_cm⁻¹": {"r²SCAN": 750, "HSE06": 753, "PBEsol": 726, "RPBE": 730}, "methods'_range_as_%_of_their_mean": 3.7}, {"r²SCAN_wavenumber_cm⁻¹": 516, "degeneracy": 1, "lies": "in the gap between the host's phonon bands, from 342 to 538 cm⁻¹", "shares_of_its_kinetic_energy": {"Li#1": 0.5, "N#4": 0.18, "N#3": 0.1, "N#8": 0.07}, "moves_for_a_longest_of_1": {"Li#1": "0.37 0.27 -0.89", "N#2": "0.05 -0.02 0.04", "N#3": "0.00 0.01 0.32", "N#4": "-0.35 -0.20 0.14", "N#5": "0.00 0.08 0.02", "N#8": "-0.01 0.01 0.26"}, "changes_of_bonds_with_those_moves": {"Li#1–N#2": -0.12, "Li#1–N#3": 1.21, "Li#1–N#4": -1.16, "Li#1–N#5": -0.13}, "direction_of_Li#1's_move": "27° from the c axis", "isotopes_in_r²SCAN": [{"change": "⁶Li in place of ⁷Li at Li#1", "no_value": "It then mixes with other modes, or no longer counts as local."}]}, {"r²SCAN_wavenumber_cm⁻¹": 511, "degeneracy": 1, "lies": "in the gap between the host's phonon bands, from 342 to 538 cm⁻¹", "shares_of_its_kinetic_energy": {"Li#1": 0.53, "N#5": 0.18, "N#4": 0.11, "N#3": 0.06}, "moves_for_a_longest_of_1": {"Li#1": "0.30 0.87 0.39", "N#2": "0.07 -0.03 0.04", "N#3": "0.01 0.01 -0.23", "N#4": "-0.26 -0.15 0.11", "N#5": "0.01 -0.39 -0.14", "N#8": "0.00 0.00 -0.10"}, "changes_of_bonds_with_those_moves": {"Li#1–N#2": -0.15, "Li#1–N#3": -0.62, "Li#1–N#4": -0.84, "Li#1–N#5": 1.37}, "direction_of_Li#1's_move": "67° from the c axis", "isotopes_in_r²SCAN": [{"change": "⁶Li in place of ⁷Li at Li#1", "no_value": "It then mixes with other modes, or no longer counts as local."}]}, {"r²SCAN_wavenumber_cm⁻¹": 501, "degeneracy": 1, "lies": "in the gap between the host's phonon bands, from 342 to 538 cm⁻¹", "motion": "It's mostly a motion of other atoms, with under a tenth of its kinetic energy on Li#1.", "shares_of_its_kinetic_energy": {"N#5": 0.27, "N#3": 0.2, "N#4": 0.15, "N#2": 0.09, "Li#1": 0.05}, "moves_for_a_longest_of_1": {"Li#1": "-0.23 0.50 -0.20", "N#2": "-0.46 0.27 -0.27", "N#3": "-0.03 0.03 0.87", "N#4": "0.61 0.35 -0.25", "N#5": "0.00 -0.94 -0.34", "In#6": "0.02 -0.01 0.05", "Ga#7": "0.07 -0.04 -0.08", "N#8": "-0.04 0.01 0.22", "Ga#9": "-0.06 -0.04 -0.07", "Ga#10": "-0.07 0.07 -0.02"}, "changes_of_bonds_with_those_moves": {"Li#1–N#3": 1.08, "Li#1–N#4": 0.63, "Li#1–N#5": 1.4}, "isotopes_in_r²SCAN": [{"change": "⁶Li in place of ⁷Li at Li#1", "wavenumber_cm⁻¹": 502, "shift_cm⁻¹": 1.0}]}, {"r²SCAN_wavenumber_cm⁻¹": 426, "degeneracy": 1, "lies": "in the gap between the host's phonon bands, from 342 to 538 cm⁻¹", "shares_of_its_kinetic_energy": {"Li#1": 0.34, "N#5": 0.23, "N#4": 0.07, "Ga#10": 0.06, "N#2": 0.03}, "moves_for_a_longest_of_1": {"Li#1": "0.14 0.98 0.12", "N#2": "-0.15 0.12 -0.10", "N#3": "0.00 0.02 0.06", "N#4": "0.25 0.17 -0.10", "N#5": "0.00 0.55 0.20", "Ga#10": "0.10 -0.08 0.03"}, "changes_of_bonds_with_those_moves": {"Li#1–N#2": -0.11, "Li#1–N#4": -0.22, "Li#1–N#5": 0.38}, "direction_of_Li#1's_move": "83° from the c axis", "isotopes_in_r²SCAN": [{"change": "⁶Li in place of ⁷Li at Li#1", "wavenumber_cm⁻¹": 435, "shift_cm⁻¹": 9.1}, {"change": "¹⁵N in place of ¹⁴N at N#5", "wavenumber_cm⁻¹": 423, "shift_cm⁻¹": -3.6}]}, {"r²SCAN_wavenumber_cm⁻¹": 426, "degeneracy": 1, "lies": "in the gap between the host's phonon bands, from 342 to 538 cm⁻¹", "shares_of_its_kinetic_energy": {"Li#1": 0.3, "N#2": 0.24, "N#4": 0.14, "In#6": 0.03}, "moves_for_a_longest_of_1": {"Li#1": "-1.00 0.09 0.04", "N#2": "-0.48 0.27 -0.29", "N#3": "-0.03 0.01 -0.04", "N#4": "-0.40 -0.21 0.16", "N#5": "-0.03 0.06 0.02", "In#6": "0.00 0.00 0.07"}, "changes_of_bonds_with_those_moves": {"Li#1–N#2": -0.26, "Li#1–N#4": 0.3}, "direction_of_Li#1's_move": "88° from the c axis", "isotopes_in_r²SCAN": [{"change": "⁶Li in place of ⁷Li at Li#1", "wavenumber_cm⁻¹": 434, "shift_cm⁻¹": 8.2}]}, {"r²SCAN_wavenumber_cm⁻¹": 416, "degeneracy": 1, "lies": "in the gap between the host's phonon bands, from 342 to 538 cm⁻¹", "shares_of_its_kinetic_energy": {"Li#1": 0.29, "N#3": 0.26, "Ga#9": 0.07, "Ga#7": 0.07, "N#4": 0.04, "N#2": 0.04}, "moves_for_a_longest_of_1": {"Li#1": "0.05 0.10 -0.99", "N#2": "-0.18 0.11 -0.15", "N#3": "0.01 0.00 -0.67", "N#4": "0.21 0.12 -0.12", "N#5": "0.00 -0.14 -0.08", "In#6": "0.01 -0.01 0.05", "Ga#7": "-0.13 0.08 0.07", "Ga#9": "0.12 0.07 0.07"}, "changes_of_bonds_with_those_moves": {"Li#1–N#3": 0.32, "Li#1–N#4": -0.16}, "direction_of_Li#1's_move": "7° from the c axis", "isotopes_in_r²SCAN": [{"change": "⁶Li in place of ⁷Li at Li#1", "wavenumber_cm⁻¹": 424, "shift_cm⁻¹": 7.6}, {"change": "¹⁵N in place of ¹⁴N at N#3", "wavenumber_cm⁻¹": 412, "shift_cm⁻¹": -4.0}]}], "light_atoms_in_r²SCAN": [{"atom": "Li#1", "neighbours_Å": {"N#2": 1.989, "N#3": 2.016, "N#4": 2.026, "N#5": 2.032}, "principal_axes": [{"axis": "-0.85 0.39 -0.35", "force_constant_eV/Å²": 6.42, "own_wavenumber_cm⁻¹": 499, "quartiles_cm⁻¹": [430, 530, 540]}, {"axis": "0.39 0.05 -0.92", "force_constant_eV/Å²": 5.84, "own_wavenumber_cm⁻¹": 476, "quartiles_cm⁻¹": [420, 520, 520]}, {"axis": "0.34 0.92 0.19", "force_constant_eV/Å²": 5.75, "own_wavenumber_cm⁻¹": 472, "quartiles_cm⁻¹": [430, 510, 510]}]}], "bonds_by_method_Å": {"mean from Li#1 to N#2, N#3, N#4 and N#5": {"r²SCAN": 2.016, "HSE06": 2.025, "PBEsol": 2.017, "RPBE": 1.989}}, "host_crystal": {"primitive_cell_Å": ["3.1839 0.0000 0.0000", "-1.5920 2.7574 0.0000", "0.0000 0.0000 5.1846"], "supercell_matrices": {"72 sites": [[-2, 1, 1], [2, -1, 1], [3, 3, 1]]}}, "run_times": ["r²SCAN relaxation, force constants and local modes, in VASP, in the small cell (72 atoms): 6,051 s on 16 vCPUs (Intel Xeon).", "HSE06 relaxation and displacements, in VASP, in the small cell (72 atoms): 2,968 s on 32 vCPUs (AMD EPYC).", "PBEsol relaxation and displacements, in VASP, in the small cell (72 atoms): 329 s on 16 vCPUs (Intel Xeon).", "RPBE relaxation and displacements, in VASP, in the small cell (72 atoms): 844 s on 16 vCPUs (AMD EPYC).", "r²SCAN single point at another spin, in VASP, in the small cell (72 atoms): 305 s on 16 vCPUs (AMD EPYC)."]}